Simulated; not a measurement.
{"formula": "Ba2GdAlSe5", "space_group": "P-1", "property": "orbital make-up of the electronic states", "method": {"name": "r²SCAN+rVV10, with Löwdin's projections of the states", "program": "our DFT code", "known_error": "In our tests on 61 crystals, our DFT code and VASP agreed within 0.05 eV on a centre and 1 point on a share nine times in ten, but another choice of orbitals often changes a share by 10 to 60% of itself, and typically moves a centre by 0.1 eV, or by 0.3 for an early metal's d and 0.7 for a metal's p."}, "notes": ["Our DFT code projects the states on free atoms' orbitals, made orthogonal by Löwdin's method, and our own script averages over energy, so counts and shares are approximate.", "A shell's centre is the mean energy of the middle 80% of its filled states, over all its element's atoms, and its marks are the means around their 10% and 90% points. Its count includes its share of the bonds, so a formally empty shell has one too.", "r²SCAN puts Gd's filled 4f states about 3 eV too high, and its empty ones too low.", "Energies are from the valence-band top, and states are counted down to −12 eV, or −17 for Ba 5p, Gd 5d, Al 3p and Se 4p. A shell may have gaps between its marks, so its centre is a mean and needn't be a level. Weight in a distant band can pull a mark far out, and the centre too.", "The shares of the highest filled and the lowest empty state are means over any states that are degenerate with them. Those within 0.3 eV can differ, since a flatter band nearby can outweigh that state.", "The rest of the states lies in shells that aren't named, such as most elements' outer s, or in no orbital, as between the atoms. Most metals' empty p shells aren't projected on, so their neighbours' counts and shares take in part of that weight.", "The empty d shell of Ba is projected on for the shares, and not for the counts.", "The d shells of Ba and Gd are wide enough to take in part of the neighbours' states, so their weight in the filled states can be too high.", "These states are calculated without spin–orbit coupling, which would split Ba 5p, Gd 4f and Se 4p.", "The remaining notes are on the crystal's structure and ground state.", "The gap in r²SCAN+rVV10 is typically 20 to 30% too narrow, by our tests.", "r²SCAN+rVV10 can choose the wrong magnetic order, or give one to a crystal that really has none."], "values": {"filled_shells": {"Ba 5p": {"electrons_per_atom": 6.0, "centre_eV": -12.27, "lower_mark_eV": -12.9, "upper_mark_eV": -11.3}, "Gd 5d": {"electrons_per_atom": 1.8, "centre_eV": null, "lower_mark_eV": null, "upper_mark_eV": -0.9}, "Gd 4f": {"electrons_per_atom": 7.1, "centre_eV": -4.4, "lower_mark_eV": -4.4, "upper_mark_eV": -4.4}, "Al 3p": {"electrons_per_atom": 1.8, "centre_eV": null, "lower_mark_eV": null, "upper_mark_eV": -1.9}, "Se 4p": {"electrons_per_atom": 5.0, "centre_eV": -1.6, "lower_mark_eV": -3.4, "upper_mark_eV": -0.5}}, "shares_within_0.3_eV_of_the_valence_band_top_percent": {"Se 4p": 90, "Ba 5d": 3, "Gd 5d": 3, "Gd 4f": 1, "the rest": 3}, "shares_within_0.3_eV_of_the_conduction_band_bottom_percent": {"Gd 5d": 44, "Ba 5d": 34, "Gd 4f": 7, "Se 4p": 6, "Al 3p": 1, "the rest": 7}, "shares_of_the_highest_filled_state_percent": {"Se 4p": 92, "Gd 5d": 3, "Gd 4f": 2, "Ba 5d": 1, "the rest": 2}, "shares_of_the_lowest_empty_state_percent": {"Gd 5d": 44, "Ba 5d": 44, "Se 4p": 4, "Al 3p": 1, "the rest": 8}}, "structure": {"cell": {"a": 7.296, "b": 8.729, "c": 9.452, "alpha": 103.65, "beta": 102.86, "gamma": 107.56}, "sites": [["Ba", "2i", 0.1312, 0.4759, 0.2907], ["Ba", "2i", 0.1642, 0.9918, 0.2961], ["Gd", "2i", 0.4977, 0.2305, 0.9976], ["Al", "2i", 0.3034, 0.371, 0.6889], ["Se", "2i", -0.009, 0.2409, 0.4938], ["Se", "2i", 0.2018, 0.9102, 0.9452], ["Se", "2i", 0.2086, 0.4061, 0.9231], ["Se", "2i", 0.4804, 0.6478, 0.6861], ["Se", "2i", 0.4881, 0.1875, 0.6829]], "relaxed_in": "r²SCAN+rVV10", "starting_structure": "a guess, made by putting other elements into another crystal's structure, and relaxing or resizing it with learned potentials"}, "ground_state": {"method": "r²SCAN+rVV10", "program": "our DFT code", "energy_above_hull_meV_per_atom": 0, "magnetic_order": "antiferromagnetic"}, "notes_on_the_results": {"notes": ["Part of Gd 5d lies far down, among the s bands, which pull its lower mark down to −11.1 eV, and can pull its centre too, which comes out at −2.75 eV, so neither is given as a value.", "Part of Al 3p lies far down, among the s bands, which pull its lower mark down to −12.6 eV, and can pull its centre too, which comes out at −5.78 eV, so neither is given as a value.", "The highest energy at which Ba 5p holds most of the states is −12.07 eV, with no empty range between that and the next filled states."]}, "run_times": {"this_property": ["Our DFT code, r²SCAN+rVV10 single point with density of states, 2 runs (18 atoms, 48 k-points, 441-point k-mesh for the density of states, spin-polarised): 9.0 to 22 min each on 16 vCPUs.", "Of these, the runs added for the analysis of the shells (methods run: r²SCAN+rVV10) used 5.9 vCPU-hours.", "Of these, the runs added for the analysis of the band edges (methods run: r²SCAN+rVV10) used 2.4 vCPU-hours.", "A calculation may also rest on runs that weren't added for it."]}}